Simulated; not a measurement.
{"material": "amorphous Ge₂₇Se₇₃", "family": "chalcogenide glasses", "design": {"Ge": 27, "As": 0, "Sb": 0, "Si": 0, "Ga": 0, "chalcogens": {"Se": 100}}, "nominal_atomic_percent": {"Ge": 27, "Se": 73.0}, "method": "One small cell of this glass, which a learned potential quenched from the melt. r²SCAN-D3 in the DFT code relaxed the atoms without spin, in a cell whose volume the potential had set, and HSE06 was run on the result. A gap lies between a cell's highest filled and lowest empty levels at Γ. The gap without tail states leaves about four orbitals per hundred atoms out of each band. The formation energy is from the elements' crystals, with no correction. The quench is many orders of magnitude faster than any real melt's, and the glass has no hydrogen or pores, so a deposited film may be denser or lighter. This composition may crystallise or unmix when it is really melted. In tests r²SCAN-D3 lowered the potential's resting cells by 20 to 75 meV/atom, so the potential's structures are approximate.", "check_against_measurements": "None of these values has been checked against measurements.", "atoms_in_the_cell": {"Ge": 22, "Se": 59}, "shows_crystalline_order": false, "formation_energy_ev_per_atom": -0.141, "r2scan_gap_ev": 0.113, "r2scan_gap_without_tail_states_ev": 1.791, "hse06_gap_ev": 0.18, "hse06_gap_without_tail_states_ev": 2.419, "relaxation": {"converged": true, "steps": 11, "energy_change_ev": -0.929, "largest_force_left_ev_per_angstrom": 0.042}, "structure_from_the_learned_potential": {"cubic_cell_side_angstrom": 13.901, "positions_angstrom": {"Ge": [[1.989, 5.325, 3.239], [3.598, 3.818, 5.234], [13.057, 8.517, 9.562], [11.789, 7.0, 6.98], [7.345, 4.422, 6.088], [7.213, 10.928, 9.692], [3.79, 8.354, 2.045], [2.955, 6.665, 12.931], [10.429, 6.799, 1.421], [0.511, 0.001, 0.908], [10.381, 2.073, 6.227], [4.666, 11.031, 7.891], [8.803, 6.056, 3.918], [1.412, 1.785, 3.219], [7.967, 12.89, 4.218], [6.733, 2.675, 12.417], [7.412, 0.156, 0.816], [9.397, 12.519, 7.22], [1.359, 1.801, 11.793], [3.145, 10.391, 4.748], [3.875, 4.123, 10.702], [1.107, 11.384, 8.45]], "Se": [[5.145, 4.143, 7.009], [2.979, 3.288, 12.756], [9.211, 1.74, 0.725], [13.394, 1.473, 13.229], [4.099, 4.277, 2.932], [11.184, 9.665, 13.352], [7.927, 6.005, 12.726], [12.341, 3.483, 6.289], [5.374, 12.431, 9.683], [1.923, 13.6, 8.869], [2.691, 0.76, 1.465], [0.214, 11.666, 0.189], [2.775, 9.693, 8.454], [5.32, 7.632, 3.755], [10.121, 5.445, 13.371], [4.124, 12.218, 5.903], [0.322, 3.821, 2.516], [6.587, 9.625, 7.817], [1.365, 8.494, 12.393], [9.024, 2.047, 12.288], [2.516, 3.436, 8.837], [6.026, 3.178, 10.222], [8.425, 11.988, 0.188], [6.455, 11.031, 13.196], [1.585, 7.416, 2.212], [11.748, 11.778, 0.3], [9.319, 12.002, 9.547], [13.485, 0.258, 3.092], [9.88, 1.85, 3.888], [8.594, 2.967, 7.527], [0.05, 11.84, 6.339], [3.62, 10.691, 2.446], [1.856, 5.411, 5.594], [8.376, 7.667, 2.222], [11.842, 4.777, 8.136], [4.819, 7.97, 13.895], [2.335, 13.594, 11.184], [0.222, 7.661, 7.654], [11.037, 5.516, 3.34], [5.632, 0.771, 13.283], [11.29, 0.06, 7.135], [12.224, 8.321, 1.068], [4.001, 6.462, 10.692], [8.019, 10.527, 4.392], [7.415, 4.126, 3.736], [0.764, 10.13, 4.91], [13.399, 10.827, 10.101], [9.795, 10.501, 5.938], [4.068, 8.345, 5.596], [8.283, 6.643, 6.163], [0.468, 3.004, 9.944], [6.491, 4.545, 13.894], [7.334, 9.525, 11.632], [2.555, 1.659, 5.313], [7.459, 13.598, 6.429], [13.656, 7.123, 11.434], [10.817, 8.126, 8.977], [6.264, 13.855, 2.898], [10.173, 13.448, 3.51]]}}, "structure_relaxed_by_dft": {"cubic_cell_side_angstrom": 13.901, "positions_angstrom": {"Ge": [[1.907, 5.422, 3.259], [3.551, 3.932, 5.207], [12.994, 8.561, 9.595], [11.515, 7.154, 7.17], [7.324, 4.312, 6.047], [7.122, 11.064, 9.677], [3.789, 8.338, 2.184], [3.015, 6.649, 12.811], [10.163, 6.858, 1.261], [0.537, 0.008, 0.993], [10.348, 2.147, 6.201], [4.633, 11.175, 7.871], [8.633, 5.969, 3.761], [1.437, 1.888, 3.183], [8.147, 12.696, 4.193], [6.819, 2.441, 12.323], [7.623, 13.776, 0.724], [9.409, 12.588, 7.33], [1.228, 1.862, 11.874], [3.166, 10.61, 4.722], [3.881, 3.959, 10.767], [1.056, 11.441, 8.553]], "Se": [[5.119, 4.186, 6.967], [2.944, 3.287, 12.846], [9.358, 1.518, 0.504], [13.335, 1.511, 13.377], [4.053, 4.419, 2.933], [11.678, 9.601, 13.112], [7.751, 5.865, 12.547], [12.198, 3.656, 6.16], [5.329, 12.617, 9.618], [1.878, 13.654, 8.941], [2.716, 0.798, 1.457], [0.396, 11.688, 0.253], [2.775, 9.801, 8.44], [5.265, 7.711, 3.936], [10.019, 5.702, 13.073], [4.154, 12.412, 5.886], [0.322, 3.87, 2.456], [6.518, 9.728, 7.797], [1.419, 8.414, 12.406], [9.115, 1.85, 12.098], [2.423, 3.249, 8.981], [5.887, 2.784, 10.178], [8.591, 11.639, 0.286], [6.623, 10.54, 13.468], [1.534, 7.56, 2.334], [11.909, 11.793, 13.772], [9.217, 12.16, 9.65], [13.533, 0.351, 3.167], [9.904, 1.715, 3.867], [8.541, 2.952, 7.542], [0.2, 12.116, 6.4], [3.69, 10.702, 2.4], [1.836, 5.498, 5.63], [7.995, 7.477, 2.051], [11.812, 4.88, 8.105], [4.779, 7.788, 0.117], [2.498, 13.849, 11.203], [13.834, 8.091, 7.479], [10.89, 5.585, 3.16], [5.805, 0.479, 13.234], [11.212, 0.268, 7.359], [11.932, 8.406, 1.253], [4.304, 6.282, 10.798], [8.319, 10.348, 4.513], [7.438, 3.9, 3.73], [0.782, 10.445, 4.908], [13.47, 10.805, 10.287], [10.057, 10.609, 6.078], [3.885, 8.512, 5.646], [8.184, 6.554, 6.019], [0.36, 3.14, 10.083], [6.578, 4.286, 13.819], [7.172, 9.477, 11.478], [2.589, 1.748, 5.252], [7.524, 13.54, 6.324], [13.699, 7.092, 11.38], [10.746, 7.966, 9.391], [6.496, 13.681, 2.815], [10.364, 13.351, 3.636]]}}, "run_times": ["a learned potential's quench at 0.5 K/ps in LAMMPS, 4 melts to a run, 4 runs (400 atoms): 6,623 to 6,676 s each on 4 vCPUs (AMD EPYC).", "a learned potential's quench of 6 small cells in LAMMPS (81 atoms): 194 s on 4 vCPUs (AMD EPYC).", "r²SCAN-D3 relaxation, 6 runs (79 to 81 atoms): 305 to 1,055 s each on 16 vCPUs (Intel Xeon).", "r²SCAN-D3 single point, 6 runs (79 to 81 atoms): 25 to 58 s each on 16 vCPUs (Intel Xeon).", "HSE06 single point, 6 runs (79 to 81 atoms): 288 to 907 s each on 16 vCPUs (Intel Xeon)."]}